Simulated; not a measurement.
{"reaction": "Rh(C2H5)2Cl + Zn(C2H5)2 → Rh(C2H5)3 + Zn(C2H5)Cl", "what": "Exchange of ligands in the gas: Cl on Rh changes places with C2H5 on the Zn of Zn(C2H5)2.", "about": "One reaction of two uncharged molecules in the gas. The first is a precursor for atomic layer or chemical vapour deposition, a fragment of one or the product of its earlier exchanges, and the other a co-reactant, etchant, by-product or radical that it may meet. Such reactions run where doses overlap, and are only analogues of those on a surface. The reaction was listed by rule, so the same pair may react faster in another way, and its molecules may never have been made. Each is taken as a monomer, though some, such as BH3 and many of Al's, dimerise. Formulas show which atoms are joined, and no multiple bonds.", "method": {"program": "PySCF 2.15.1, in Gaussian basis sets with density fitting. Elements beyond Kr have scalar-relativistic core potentials, and lighter ones no relativity.", "search": "The learned potential OrbMol-v2 searched each molecule's shapes, conformers and spins. It sought the path from random guesses with the bonds half made, and by drawing the free molecules together, and followed each saddle down on both sides. Isomers of one complex are taken to interconvert freely.", "structures": "The lowest few forms of each molecule and the lowest path's saddles were relaxed in ωB97X-D3(BJ), in def2-TZVP with def2-SVP on C and H. So were that path's intermediates, and the reactants' complex and the deepest one where the potential binds them by over 34 kJ/mol, in one whole spin. That functional also gave the harmonic vibrations (by finite differences), the dipoles, the Mayer bond orders and the Hirshfeld charges, whose free atoms are spherical, spin-restricted Hartree–Fock ones.", "energies": "Single points on those structures in def2-TZVPD, with no counterpoise correction. ωB97M-V is the main method, and each molecule has the spin that is lowest in it. Open shells are unrestricted, and so is a singlet saddle, pair's complex or molecule with a partly filled d shell, where ωB97X-D3(BJ) finds that lower. Those states were tested for stability only in that functional, from which the others start. The d⁰ molecules of Cr, Ru and Os were tested too, unless a doubt says otherwise, but are taken as open shells only where all four functionals prefer that by 8 kJ/mol or more, since exact exchange favours it. Other singlet molecules are restricted and untested. r²SCAN has no exact exchange, and usually puts barriers too low. Spin–orbit coupling is left out, but for the levels of free O, OH and halogen atoms, which are from separate first-order PBE0 runs in our DFT code.", "CCSD(T)": "On restricted Hartree–Fock orbitals with a frozen core, in def2-TZVPP, plus MP2's change on going to def2-QZVPP. It isn't extrapolated to a complete basis. Transition metals' outer s and p shells, and the d shells of Ga to Br and In to I, are correlated in these valence bases with no counterpoise correction, which overbinds their saddles and complexes (by up to 26 kJ/mol, or 39%, in a few tests in MP2).", "thermal_terms": "Ideal gases at 1 bar, of rigid rotors with unscaled harmonic vibrations, each in one conformer. The entropy of modes under about 100 cm⁻¹ is damped by Grimme's formula. All the methods share these terms.", "rates": "Transition-state theory from the free reactants over each saddle, with Eckart's tunnelling. That is in series with their meeting, as hard spheres 5 Å across, and with the products' parting, by detailed balance with such a meeting (or for a single product, with its falling apart at kT/h). They're forward rates, in the limit of high pressure, with any complex in a steady state. An error of 10 kJ/mol changes one eightfold at 300 °C. The shared entropies' error can be tenfold too, and isn't in the spread."}, "known_errors": ["Against measurements on small molecules, ωB97M-V missed three of our five marks. Its reaction enthalpies are off by 7 kJ/mol on average (8%) in 27 cases with no transition metal, which passed, and by 20 (24%) in 14 with one, which missed. Its 16 rates of abstraction are off threefold on average, which passed. Its 12 other rates are off twentyfold, and their changes between like cases by 106%, which missed. The worst are its only two of transition metals: Ti(NMe2)4 with NH3 is ten million times too slow, for no known reason, and Fe(CO)4 with H2, which changes spin, 20,000 times too fast. Its 20 activation energies are off by 7 kJ/mol (42%), which missed. In that order CCSD(T), which lacks that Ti case, is off by 6%, 16%, elevenfold, eightfold and 21%. Four more cases have no calculated rate. Nearly all the rates are of silanes and germanes, and none is of Mo, W, Ru, Rh or Ir, nor of an exchange between centres, a silylation, an addition to an oxo or a transfer of O.", "In 47 random cases with a rate, most of them small, a separate search from other random starts gave one over ten times higher in 1 (2%), by 300,000 times, and over ten times lower in 2.", "DFT refines only the potential's lowest saddle for a stage, unless that fails. "], "molecules": {"Rh(C2H5)2Cl": {"spin": "singlet", "reacting_bonds": ["Rh–Cl 2.23 Å, order 0.87"], "charges_e": ["Rh +0.34"], "dipole_D": 5.5, "symmetry_number": 1}, "Zn(C2H5)2": {"spin": "singlet", "reacting_bonds": ["Zn–C 1.96 Å, order 0.97"], "charges_e": ["Zn +0.48"], "dipole_D": 0.13, "symmetry_number": 2}, "Rh(C2H5)3": {"spin": "singlet", "reacting_bonds": ["Rh–C 1.97 Å, order 1.03"], "charges_e": ["Rh +0.34"], "dipole_D": 0.97, "symmetry_number": 1}, "Zn(C2H5)Cl": {"spin": "singlet", "reacting_bonds": ["Zn–Cl 2.11 Å, order 1.02"], "charges_e": ["Zn +0.50"], "dipole_D": 2.61, "symmetry_number": 1}}, "reaction_enthalpy_at_298_K_kJ_mol": {"ωB97M-V": -50.6, "PW6B95-D3(BJ)": -53.4, "PBE0-D3(BJ)": -55.5, "r²SCAN-D4": -57.1, "CCSD(T)": -46.0, "range": "11.1 kJ/mol, 21% of their mean size", "signs": "agree"}, "of_which_zero_point_kJ_mol": 0.6, "reaction_entropy_at_298_K_J_mol_K": -10.8, "ωB97M-V_reaction_free_energy_at_1_bar_kJ_mol": {"100 °C": -46.7, "200 °C": -45.9, "300 °C": -45.1, "400 °C": -44.3}, "paths": [{"whole_spin": "singlet", "tries": 284, "path": "The lowest that one search found. A lower one may exist.", "another_search": "Those tries were in two searches, and the other's path is 5.2 powers of ten slower at 300 °C in ωB97M-V.", "stages": [{"saddle_between": "the reactants' complex and the products' complex, by descents on the potential, whose saddle is like this one", "imaginary_mode_cm-1": "60i", "enthalpy_over_the_free_reactants_at_298_K_kJ_mol": {"ωB97M-V": -64.9, "PW6B95-D3(BJ)": -65.8, "PBE0-D3(BJ)": -63.1, "r²SCAN-D4": -74.4, "range": "11.3 kJ/mol, 17% of their mean size", "signs": "agree"}, "of_which_zero_point_kJ_mol": 9.1, "entropy_at_298_K_J_mol_K": -221.4, "parting": ["Rh–Cl 2.37 Å, order 0.86", "Zn–C 2.40 Å, order 0.23"], "forming": ["Rh–C 2.05 Å, order 0.85", "Zn–Cl 4.41 Å, order 0.00"], "other_bonds_between_the_two": ["Rh–Zn 2.40 Å, order 0.36", "Rh–C 2.37 Å, order 0.19", "Rh–H 1.94 Å, order 0.17", "C–Zn 2.30 Å, order 0.33", "H–Zn 2.02 Å, order 0.12"], "charge_on_the_first_reactants_atoms_e": -0.26, "structure_Å": "Rh 0.00 0.00 0.00; C -0.15 -1.78 0.99; H -0.78 -1.46 1.84; H -0.76 -2.45 0.37; C 1.06 -2.56 1.51; H 1.72 -1.96 2.15; H 1.66 -2.99 0.69; H 0.74 -3.42 2.12; C 1.39 0.79 1.36; H 2.42 0.38 1.55; H 1.56 1.81 0.99; C 0.70 0.83 2.72; H 1.29 1.44 3.43; H -0.30 1.27 2.64; H 0.61 -0.18 3.16; Cl -1.08 2.11 0.06; Zn 2.28 -0.74 -0.11; C 0.46 -1.14 -1.64; H 0.78 -2.19 -1.55; H 1.08 -0.63 -2.39; C -1.03 -1.00 -1.89; H -1.56 -0.38 -1.08; H -1.57 -1.95 -1.87; H -1.26 -0.43 -2.80; C 4.03 -1.45 -0.62; H 4.57 -1.75 0.29; H 4.63 -0.64 -1.07; C 3.94 -2.64 -1.59; H 3.45 -2.36 -2.54; H 3.37 -3.48 -1.17; H 4.94 -3.03 -1.86"}], "lowest_complexes_found": [{"what": "the products' complex", "enthalpy_over_the_free_reactants_at_298_K_kJ_mol": {"ωB97M-V": -147.7, "PW6B95-D3(BJ)": -148.0, "PBE0-D3(BJ)": -142.2, "r²SCAN-D4": -150.2, "range": "8.0 kJ/mol, 5% of their mean size", "signs": "agree"}, "entropy_at_298_K_J_mol_K": -214.8, "parting": ["Rh–Cl 2.56 Å, order 0.42", "Zn–C 2.59 Å, order 0.17"], "forming": ["Rh–C 2.02 Å, order 0.85", "Zn–Cl 2.28 Å, order 0.65"], "other_bonds_between_the_two": ["Rh–Zn 2.50 Å, order 0.22", "Rh–C 2.37 Å, order 0.21", "Rh–H 1.94 Å, order 0.19", "C–Zn 2.57 Å, order 0.17"], "charge_on_the_first_reactants_atoms_e": -0.16}, {"what": "an intermediate with both the old and the new bonds, off the path that was found", "enthalpy_over_the_free_reactants_at_298_K_kJ_mol": {"ωB97M-V": -81.5, "PW6B95-D3(BJ)": -78.0, "PBE0-D3(BJ)": -75.4, "r²SCAN-D4": -80.5, "range": "6.1 kJ/mol, 8% of their mean size", "signs": "agree"}, "entropy_at_298_K_J_mol_K": -211.7, "parting": ["Rh–Cl 2.34 Å, order 0.67", "Zn–C 2.11 Å, order 0.64"], "forming": ["Rh–C 2.34 Å, order 0.31", "Zn–Cl 2.47 Å, order 0.36"], "other_bonds_between_the_two": ["Rh–Zn 2.55 Å, order 0.15", "Rh–C 2.51 Å, order 0.17", "Rh–H 2.03 Å, order 0.14"], "charge_on_the_first_reactants_atoms_e": 0.01}]}], "rates": {"°C": [100, 200, 300, 400], "log10_rate_constant_cm3_per_molecule_and_s": {"ωB97M-V": [-9.7, -10.7, -11.7, -12.5], "PW6B95-D3(BJ)": [-9.7, -10.6, -11.6, -12.4], "PBE0-D3(BJ)": [-9.7, -10.9, -11.9, -12.6], "r²SCAN-D4": [-9.6, -9.9, -10.9, -11.7], "range": [0.1, 1.0, 1.0, 0.9]}, "ωB97M-V_log10_chance_per_collision": [-0.1, -1.1, -2.2, -3.0], "ωB97M-V_limited_at_300_°C_by": "a saddle", "ωB97M-V_tunnelling_factor_at_the_highest_saddle": [1.0, 1.0, 1.0, 1.0]}, "doubts": ["Some of these results are doubtful; see the notes after them."], "notes_on_the_results": {"doubts": ["Its highest saddle lies below the free reactants in electronic energy, where transition-state theory overstates the rate. No barrier was sought on the way into the complex before it."]}, "run_times": ["search over shapes, conformers and spins, with the learned potential OrbMol-v2, 4 runs (9 to 22 atoms): 19 to 114 s each on 4 vCPUs (AMD EPYC).", "ωB97X-D3(BJ) relaxations and vibrations, and single points in four functionals, in PySCF, 3 runs (15 to 22 atoms): 303 to 2,191 s each on 8 vCPUs (AMD EPYC, Intel Xeon).", "ωB97X-D3(BJ) relaxations and vibrations, and single points in four functionals, in PySCF (9 atoms): 205 s on 4 vCPUs (AMD EPYC).", "search for a reaction's path, with the learned potential OrbMol-v2, 2 runs (31 atoms): 2,179 to 2,568 s each on 16 vCPUs (AMD EPYC).", "ωB97X-D3(BJ) single points along a path, in PySCF (31 atoms): 3,467 s on 16 vCPUs (AMD EPYC).", "ωB97X-D3(BJ) saddle search and vibrations, and single points in four functionals, in PySCF, 2 runs (31 atoms): 4,484 to 13,977 s each on 16 vCPUs (AMD EPYC, Intel Xeon).", "ωB97X-D3(BJ) relaxation of a complex, its vibrations, and single points in four functionals, in PySCF, 5 runs (31 atoms): 5,433 to 8,158 s each on 16 vCPUs (AMD EPYC, Intel Xeon).", "CCSD(T) in a triple-zeta basis, and MP2 in that and a quadruple-zeta one, in PySCF, 2 runs (15 to 16 atoms): 1,568 to 1,757 s each on 16 vCPUs (AMD EPYC).", "CCSD(T) in a triple-zeta basis, and MP2 in that and a quadruple-zeta one, in PySCF (22 atoms): 6,671 s on 32 vCPUs (AMD EPYC).", "CCSD(T) in a triple-zeta basis, and MP2 in that and a quadruple-zeta one, in PySCF (9 atoms): 350 s on 8 vCPUs (AMD EPYC)."]}